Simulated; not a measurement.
{"material": "amorphous Ge₂₅Te₄₉.₅Se₂₅.₅", "family": "chalcogenide glasses", "design": {"Ge": 25, "As": 0, "Sb": 0, "Si": 0, "Ga": 0, "chalcogens": {"Te": 66, "Se": 34}}, "nominal_atomic_percent": {"Ge": 25, "Te": 49.5, "Se": 25.5}, "method": "One small cell of this glass, which a learned potential quenched from the melt. r²SCAN-D3 in the DFT code relaxed the atoms without spin, in a cell whose volume the potential had set, and HSE06 was run on the result. A gap lies between a cell's highest filled and lowest empty levels at Γ. The gap without tail states leaves about four orbitals per hundred atoms out of each band. The formation energy is from the elements' crystals, with no correction. The quench is many orders of magnitude faster than any real melt's, and the glass has no hydrogen or pores, so a deposited film may be denser or lighter. This composition may crystallise or unmix when it is really melted. In tests r²SCAN-D3 lowered the potential's resting cells by 20 to 75 meV/atom, so the potential's structures are approximate.", "check_against_measurements": "None of these values has been checked against measurements.", "atoms_in_the_cell": {"Ge": 20, "Se": 21, "Te": 40}, "shows_crystalline_order": false, "formation_energy_ev_per_atom": -0.026, "r2scan_gap_ev": 0.605, "r2scan_gap_without_tail_states_ev": 1.054, "hse06_gap_ev": 0.927, "hse06_gap_without_tail_states_ev": 1.424, "relaxation": {"converged": true, "steps": 15, "energy_change_ev": -2.148, "largest_force_left_ev_per_angstrom": 0.066}, "structure_from_the_learned_potential": {"cubic_cell_side_angstrom": 14.078, "positions_angstrom": {"Ge": [[14.035, 4.15, 9.505], [10.579, 0.304, 3.47], [11.953, 11.565, 9.599], [8.639, 9.902, 1.99], [13.357, 10.325, 13.208], [11.657, 0.947, 8.934], [7.653, 12.458, 4.21], [9.014, 10.573, 9.996], [6.8, 7.595, 9.068], [3.497, 2.501, 10.071], [5.618, 10.568, 10.42], [12.999, 12.127, 0.817], [8.468, 7.149, 3.54], [0.945, 9.495, 2.17], [4.862, 1.134, 4.648], [7.477, 13.919, 2.228], [13.364, 1.795, 1.576], [10.893, 13.478, 1.183], [2.942, 0.242, 7.918], [10.512, 4.076, 7.588]], "Se": [[12.46, 0.927, 11.145], [8.675, 1.734, 3.039], [8.659, 12.982, 0.347], [3.863, 12.084, 10.927], [10.679, 9.884, 8.442], [12.609, 13.121, 7.911], [4.973, 1.293, 8.619], [1.536, 1.215, 9.591], [0.96, 8.797, 13.981], [11.385, 1.552, 0.255], [4.684, 8.638, 9.355], [13.081, 10.744, 2.772], [6.754, 7.095, 5.218], [6.792, 9.971, 12.42], [10.067, 8.856, 3.756], [10.284, 12.207, 11.192], [12.629, 2.798, 7.694], [7.153, 11.647, 8.967], [9.273, 0.913, 8.906], [6.73, 10.446, 3.545], [7.619, 7.694, 1.413]], "Te": [[0.979, 7.685, 7.752], [0.661, 3.953, 1.034], [4.199, 2.34, 12.582], [9.546, 5.018, 9.847], [0.857, 13.881, 0.941], [3.018, 10.951, 2.757], [6.705, 4.141, 1.659], [3.234, 5.031, 9.286], [4.502, 10.356, 0.462], [4.772, 6.681, 12.764], [12.919, 6.605, 9.103], [12.635, 1.77, 4.089], [11.068, 9.128, 13.446], [1.522, 3.632, 5.963], [12.41, 3.471, 11.556], [8.056, 4.2, 13.297], [4.363, 5.575, 1.171], [5.798, 3.485, 5.267], [2.789, 11.713, 8.066], [8.343, 8.235, 11.198], [10.695, 5.319, 0.672], [3.518, 4.848, 4.511], [13.22, 5.853, 2.326], [4.546, 12.824, 13.356], [13.525, 9.667, 6.607], [6.849, 4.993, 9.103], [2.245, 0.911, 5.386], [10.061, 12.489, 5.164], [4.956, 0.542, 2.095], [6.144, 13.443, 6.065], [11.219, 5.919, 5.893], [11.819, 6.57, 12.545], [1.412, 11.36, 5.657], [6.851, 1.972, 12.064], [9.616, 4.836, 3.921], [8.089, 8.435, 6.947], [0.034, 10.723, 10.757], [1.144, 7.365, 3.666], [2.316, 6.065, 11.692], [8.857, 2.237, 6.761]]}}, "structure_relaxed_by_dft": {"cubic_cell_side_angstrom": 14.078, "positions_angstrom": {"Ge": [[0.19, 4.081, 8.967], [10.594, 0.208, 3.562], [11.861, 11.614, 9.629], [8.925, 9.754, 2.298], [13.206, 10.506, 13.295], [11.457, 1.065, 9.038], [7.651, 12.342, 4.22], [8.961, 10.611, 9.891], [6.772, 7.676, 8.985], [3.305, 2.292, 9.978], [5.419, 10.486, 10.451], [12.982, 12.282, 0.922], [8.655, 6.936, 3.653], [1.039, 9.64, 2.213], [5.015, 1.194, 4.598], [7.531, 13.838, 2.274], [13.362, 1.879, 1.706], [10.9, 13.682, 1.209], [2.921, 0.109, 7.745], [10.379, 4.256, 7.53]], "Se": [[12.38, 1.245, 11.211], [8.644, 1.61, 3.225], [8.73, 13.099, 0.331], [3.595, 11.856, 11.024], [10.674, 9.903, 8.424], [12.477, 13.24, 7.998], [4.905, 1.09, 8.65], [1.347, 1.059, 9.248], [1.054, 9.253, 13.932], [11.365, 1.802, 0.42], [4.593, 8.404, 9.77], [13.07, 10.81, 2.818], [6.853, 6.837, 5.272], [6.759, 10.322, 12.431], [10.236, 8.603, 4.078], [10.09, 12.347, 11.071], [12.337, 2.798, 7.68], [6.971, 11.408, 8.827], [9.08, 1.2, 8.92], [6.807, 10.216, 3.865], [7.84, 7.626, 1.552]], "Te": [[1.021, 7.279, 6.955], [0.719, 3.98, 1.211], [3.798, 2.101, 12.525], [9.644, 5.273, 9.824], [0.84, 14.015, 0.872], [3.097, 11.067, 3.003], [6.98, 3.934, 1.603], [3.279, 4.885, 9.348], [4.727, 10.36, 0.933], [4.723, 6.827, 13.114], [13.402, 6.616, 9.111], [12.652, 1.613, 4.223], [10.933, 9.291, 13.615], [1.663, 3.646, 6.087], [13.184, 3.669, 11.416], [7.902, 3.855, 13.131], [4.483, 5.228, 1.236], [5.75, 3.608, 5.329], [3.0, 11.608, 7.5], [8.239, 8.45, 11.228], [10.872, 5.255, 0.33], [3.511, 4.901, 4.418], [13.141, 6.005, 2.061], [4.678, 12.498, 13.303], [13.391, 9.502, 6.63], [6.891, 5.073, 9.378], [2.363, 0.941, 5.235], [10.092, 12.311, 5.142], [5.019, 0.46, 2.068], [6.421, 13.676, 6.084], [11.47, 5.798, 5.773], [11.727, 6.908, 12.428], [0.949, 11.396, 5.581], [6.46, 1.639, 12.19], [9.89, 4.622, 3.87], [7.123, 8.992, 6.596], [14.021, 10.958, 10.862], [1.258, 7.464, 3.559], [2.498, 5.907, 11.771], [8.878, 2.338, 6.611]]}}, "run_times": ["a learned potential's quench at 0.5 K/ps in LAMMPS, 4 melts to a run, 4 runs (400 atoms): 5,536 to 6,316 s each on 4 vCPUs (AMD EPYC).", "a learned potential's quench of 6 small cells in LAMMPS (79 atoms): 238 s on 4 vCPUs (AMD EPYC).", "r²SCAN-D3 relaxation, 6 runs (79 to 81 atoms): 260 to 714 s each on 16 vCPUs (AMD EPYC, Intel Xeon).", "r²SCAN-D3 single point, 6 runs (79 to 81 atoms): 12 to 42 s each on 16 vCPUs (AMD EPYC, Intel Xeon).", "HSE06 single point, 6 runs (79 to 81 atoms): 35 to 123 s each on 16 vCPUs (AMD EPYC, Intel Xeon)."]}